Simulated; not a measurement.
{"series": "Selective deposition: each precursor on a layer of triazole [1,2,4-triazole] on bare Mo(110)", "what_changes": "the precursor", "about": "These values are gathered from the members' own records, and the series may have further members that aren't given here. A pair of members is compared in the methods that have both. The methods disagree on it if two put it in opposite orders, each by more than any stated margin, and it's otherwise too close to tell if one is within that margin. Signs are counted likewise. A percentage is null where the mean size is within the margin. Agreement between methods doesn't show that they're right.", "quantities": [{"quantity": "the whole precursor's adsorption energy on the full layer, in eV", "methods_and_checks": ["Plane-wave PAW DFT on slabs in the DFT code. Learned potentials proposed the structures, r²SCAN+rVV10 converged them, and any other method is a single point on those. Energies have no zero-point terms. Each member has the fastest of its searched reactions, by transition-state theory at 250 °C and 10 Pa, so the sort can change along the series. A product can fall back until its by-product leaves, or until a further step uses it up, which is assumed to take a second. An H atom that splits off an arriving molecule on a metal is assumed not to return. The layer is one packing in a small periodic cell, on an ideal slab, and a missing molecule repeats in every cell. A real layer has a range of gaps, and boundaries and dirt, and can spread aside to make room. A co-reactant can also change it, as by hydrolysing a silane's remaining ligands. So these numbers don't say whether a real film grows. No barrier in a layer has been checked against a measurement. Forty cases on layers were searched again, from another seed and with twice the effort. In r²SCAN+rVV10, 76 bound states moved by 0.06 eV on average (5% of the binding), and three were lower by 0.2 to 0.9 eV. 126 reactions' tops moved by 0.15 eV (13% of their mean distance from the gas's level): 12 were lower by 0.2 to 1.3 eV, and 14 higher by 0.2 to 1.0. So the fastest rate at 250 °C moved over a hundredfold on 17 of 75 faces. Both searches share their potentials and their rules for sites, and can miss the same path. These are calculated steps on ideal slabs, and no forecast of whether or where a film grows, even where the methods agree. A rule that we built on such steps called 22 of 50 published cases of selective deposition rightly (44%), where always saying “no selectivity” gets 25."], "members": [{"member": "MoCl₅ [molybdenum pentachloride]", "r²SCAN+rVV10": -2.83, "rev-vdW-DF2": -2.11, "optB88-vdW": -2.24}, {"member": "MoO₂Cl₂ [dichlorodioxomolybdenum]", "r²SCAN+rVV10": -2.82, "rev-vdW-DF2": -2.46, "optB88-vdW": -2.56}]}, {"quantity": "the energy of the fastest reaction's top on the full layer, from the reactants, in eV", "methods_and_checks": ["Plane-wave PAW DFT on slabs in the DFT code. Learned potentials proposed the structures, r²SCAN+rVV10 converged them, and any other method is a single point on those. Energies have no zero-point terms. Each member has the fastest of its searched reactions, by transition-state theory at 250 °C and 10 Pa, so the sort can change along the series. A product can fall back until its by-product leaves, or until a further step uses it up, which is assumed to take a second. An H atom that splits off an arriving molecule on a metal is assumed not to return. The layer is one packing in a small periodic cell, on an ideal slab, and a missing molecule repeats in every cell. A real layer has a range of gaps, and boundaries and dirt, and can spread aside to make room. A co-reactant can also change it, as by hydrolysing a silane's remaining ligands. So these numbers don't say whether a real film grows. No barrier in a layer has been checked against a measurement. Forty cases on layers were searched again, from another seed and with twice the effort. In r²SCAN+rVV10, 76 bound states moved by 0.06 eV on average (5% of the binding), and three were lower by 0.2 to 0.9 eV. 126 reactions' tops moved by 0.15 eV (13% of their mean distance from the gas's level): 12 were lower by 0.2 to 1.3 eV, and 14 higher by 0.2 to 1.0. So the fastest rate at 250 °C moved over a hundredfold on 17 of 75 faces. Both searches share their potentials and their rules for sites, and can miss the same path. These are calculated steps on ideal slabs, and no forecast of whether or where a film grows, even where the methods agree. A rule that we built on such steps called 22 of 50 published cases of selective deposition rightly (44%), where always saying “no selectivity” gets 25."], "members": [{"member": "MoCl₅ [molybdenum pentachloride]", "note": "MoCl₅ → MoCl₄* + Cl*. It's taken to have no barrier, which DFT didn't test."}, {"member": "MoO₂Cl₂ [dichlorodioxomolybdenum]", "note": "MoO₂Cl₂ → MoO₂Cl* + Cl*.", "r²SCAN+rVV10": -1.47, "rev-vdW-DF2": -1.17, "optB88-vdW": -1.22}]}, {"quantity": "the whole precursor's adsorption energy on the layer with one molecule missing, in eV", "methods_and_checks": ["Plane-wave PAW DFT on slabs in the DFT code. Learned potentials proposed the structures, r²SCAN+rVV10 converged them, and any other method is a single point on those. Energies have no zero-point terms. Each member has the fastest of its searched reactions, by transition-state theory at 250 °C and 10 Pa, so the sort can change along the series. A product can fall back until its by-product leaves, or until a further step uses it up, which is assumed to take a second. An H atom that splits off an arriving molecule on a metal is assumed not to return. The layer is one packing in a small periodic cell, on an ideal slab, and a missing molecule repeats in every cell. A real layer has a range of gaps, and boundaries and dirt, and can spread aside to make room. A co-reactant can also change it, as by hydrolysing a silane's remaining ligands. So these numbers don't say whether a real film grows. No barrier in a layer has been checked against a measurement. Forty cases on layers were searched again, from another seed and with twice the effort. In r²SCAN+rVV10, 76 bound states moved by 0.06 eV on average (5% of the binding), and three were lower by 0.2 to 0.9 eV. 126 reactions' tops moved by 0.15 eV (13% of their mean distance from the gas's level): 12 were lower by 0.2 to 1.3 eV, and 14 higher by 0.2 to 1.0. So the fastest rate at 250 °C moved over a hundredfold on 17 of 75 faces. Both searches share their potentials and their rules for sites, and can miss the same path. These are calculated steps on ideal slabs, and no forecast of whether or where a film grows, even where the methods agree. A rule that we built on such steps called 22 of 50 published cases of selective deposition rightly (44%), where always saying “no selectivity” gets 25."], "members": [{"member": "MoCl₅ [molybdenum pentachloride]", "r²SCAN+rVV10": -7.21, "rev-vdW-DF2": -6.56, "optB88-vdW": -6.5}, {"member": "MoO₂Cl₂ [dichlorodioxomolybdenum]", "r²SCAN+rVV10": -5.19, "rev-vdW-DF2": -4.64, "optB88-vdW": -4.61}]}]}